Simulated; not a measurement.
{"subject": "The ideal tensile strength of the Σ5 (210)[001] symmetric tilt boundary of Cu (fcc), with Ta in place of Cu", "series": ["Tensile strength of the Σ5 (210)[001] symmetric tilt boundary of Cu (fcc) with guests, at 7.0 atoms per nm²", "Tensile strength of grain boundaries of Cu (fcc) with Ta"], "method": "Plane-wave PAW DFT in VASP 6.6.1 (our patched build, which its runs name), at 0 K, without vibrations or spin–orbit coupling. A periodic bicrystal is stretched along its boundaries' normal, with its width held at the bulk's and no shear strain, and its atoms are relaxed at each step. The strength is the highest normal stress on that path. r²SCAN, PBEsol and RPBE each have a path of their own, on their own lattice and with their own random shaking. The cell is too small for a crack or a dislocation to start locally, so this is an ideal strength, far above a real one. The cell has 30 sites, is 3.6 Å across at its narrowest, and has two equivalent boundaries about 12 Å apart. Their starting form was proposed by a search on potentials, relaxed by DFT in our DFT code, and scaled to VASP's lattice. Strains count from that clean cell's height. Each boundary has one Ta atom for every 0.14 nm², started at the site that was lowest for it in a wider cell, though another may be lower at this coverage. Whether so much would gather there isn't tested. A large guest's path starts compressed, and that of a small one on a site may start stretched. The clean boundary is pulled in the same cell, which may be wider than its smallest repeat, and so weaker. The steps are of 3% strain, until the stress has fallen by a fifth, or for three steps after its highest. A bicrystal goes on past such a fall while it has slid more than it has opened, and for up to six steps after its highest while its stress is rising again. Two more, of 1.5% and 0.75%, then start from the highest point so far, and from any earlier peak that it fell a fifth from. Each step's start is shaken by 0.02 Å, and relaxed without symmetry, by an optimiser of ours, to 0.008 eV/Å, or until its stress is 30% under the highest. So a stress that is marked as not fully relaxed shows only where we stopped, and might have fallen to nothing. No test for saddles follows, and the highest point usually lies slightly past an instability. The datasets are Cu and Ta_pv, the cutoff is 450 eV, and the Gaussian smearing is 0.15 eV. The bicrystal's mesh is 9×7×1. Stresses are corrected for the basis's own (Pulay) stress, which was found from the bulk's energies, and is +0.9 GPa in r²SCAN. The k-points that are listed for the lattice's runs are counted before the crystal's symmetry reduced them. The paths have no spin. r²SCAN's highest point is also solved from a start with parallel moments on its transition metals, though a rough first run in PBEsol can remove weak ones.", "known_errors": "In our tests, other shaking and a finer k-mesh changed 15 strengths of six boundaries by a median 2%, but one by over 10% (Cu with Bi), and moved Cu's stresses before the peak by up to 9% of its strength, and Al's by about 5%. Merely rerunning an Ir boundary that rearranges changed its strength by up to 12%. Doubling the cell's narrow side lowered the strength of Mo's Σ5 (310) by 11%, and made the Σ3 (111) of Mo and W give way sooner too, but didn't change that of NiAl's Σ5 (310). A second code, our DFT code, with the unstretched cell's height and shear relaxed, gave seven r²SCAN strengths from 5% lower to 0.5% higher. ", "lab_check": "This sort passed its lab check, of the sign of a guest's effect in metals, but with no margin. By the median of two or three boundaries, r²SCAN had the right sign for 36 of 37 pairs of guest and metal that mechanical tests find embrittled, and for 4 of 6 that they find strengthened. Three of those six changes are within 2% of zero, and it wrongly has Th weaken Ir by about 30%. Two more pairs had too few values. Most of the measurements are loose, and the strengths' sizes are unchecked.", "the_clean_boundary": {"strain_percent_and_stress_GPa": {"r²SCAN": [[0.0, 0.1], [3.0, 5.1], [6.0, 9.4], [9.0, 12.8], [12.0, 15.6], [15.0, 17.8], [16.5, 18.8], [17.25, 19.2], [18.0, 10.7, "not fully relaxed"]], "PBEsol": [[0.0, 0.2], [3.0, 5.4], [6.0, 9.8], [9.0, 13.3], [12.0, 16.2], [15.0, 18.5], [18.0, 20.2], [21.0, 21.4], [21.75, 14.6, "not fully relaxed"], [22.5, 15.1, "not fully relaxed"], [24.0, 14.5, "not fully relaxed"]], "RPBE": [[0.0, -0.2], [3.0, 3.8], [6.0, 7.1], [9.0, 9.7], [12.0, 11.7], [15.0, 13.4], [18.0, 14.8], [18.75, 9.6, "not fully relaxed"], [19.5, 9.9, "not fully relaxed"], [21.0, 9.8, "not fully relaxed"]]}, "strength_GPa": {"r²SCAN": 19.2, "PBEsol": 21.4, "RPBE": 14.8}, "r²SCAN_at_the_highest_stress": {"mean_sideways_stress_GPa": 13.2, "shear_stress_on_the_plane_GPa": 0.0}, "r²SCAN_structures": {"most_stretched_bond": {"atoms": "Cu–Cu", "length_A": {"at_0_percent": 2.66, "at_the_highest_stress": 3.28}, "its_nearer_atom_from_a_boundary_A": 0.0}, "roomiest_hole": {"at_0_percent": {"radius_to_the_nearest_nucleus_A": 2.0, "that_atom's_first_distance_from_a_boundary_A": 2}, "at_the_highest_stress": {"radius_to_the_nearest_nucleus_A": 2.3, "that_atom's_first_distance_from_a_boundary_A": 0}, "at_18_percent_not_fully_relaxed": {"radius_to_the_nearest_nucleus_A": 2.9, "that_atom's_first_distance_from_a_boundary_A": 2}}, "largest_sideways_slip_between_neighbours_A": {"at_the_highest_stress": 0.1, "at_18_percent_not_fully_relaxed": 0.7}}}, "the_boundary_with_Ta": {"strain_percent_and_stress_GPa": {"r²SCAN": [[0.0, -6.4], [3.0, 0.7], [6.0, 6.6], [9.0, 11.4], [12.0, 15.2], [15.0, 18.0], [18.0, 19.9], [21.0, 21.0], [24.0, 21.5], [27.0, 21.9], [28.5, 22.0], [29.25, 15.1, "not fully relaxed"], [30.0, 14.8, "not fully relaxed"]], "PBEsol": [[0.0, -6.3], [3.0, 0.9], [6.0, 7.0], [9.0, 11.9], [12.0, 15.7], [15.0, 18.6], [18.0, 20.6], [21.0, 21.7], [24.0, 22.3], [27.0, 22.7], [30.0, 23.0], [30.75, 15.7, "not fully relaxed"], [31.5, 16.2, "not fully relaxed"], [33.0, 15.7, "not fully relaxed"]], "RPBE": [[0.0, -4.0], [3.0, 1.4], [6.0, 5.9], [9.0, 9.5], [12.0, 12.2], [15.0, 14.1], [18.0, 15.4], [21.0, 16.1], [24.0, 16.4], [25.5, 16.4], [26.25, 16.4], [27.0, 11.3, "not fully relaxed"]]}, "strength_GPa": {"r²SCAN": 22.0, "PBEsol": 23.0, "RPBE": 16.4}, "r²SCAN_at_the_highest_stress": {"mean_sideways_stress_GPa": 17.0, "shear_stress_on_the_plane_GPa": 0.0}, "r²SCAN_structures": {"most_stretched_bond": {"atoms": "Cu–Cu", "length_A": {"at_0_percent": 2.53, "at_the_highest_stress": 3.4}, "its_nearer_atom_from_a_boundary_A": 1.9}, "roomiest_hole": {"at_0_percent": {"radius_to_the_nearest_nucleus_A": 2.1, "that_atom's_first_distance_from_a_boundary_A": 2}, "at_the_highest_stress": {"radius_to_the_nearest_nucleus_A": 2.3, "that_atom's_first_distance_from_a_boundary_A": 2}, "at_30_percent_not_fully_relaxed": {"radius_to_the_nearest_nucleus_A": 2.8, "that_atom's_first_distance_from_a_boundary_A": 3}}, "largest_sideways_slip_between_neighbours_A": {"at_the_highest_stress": 0.1, "at_30_percent_not_fully_relaxed": 0.3}}}, "result": {"strength_GPa": {"r²SCAN": 22.0, "PBEsol": 23.0, "RPBE": 16.4}, "change_from_the_clean_boundary_percent": {"r²SCAN": 14.7, "PBEsol": 7.4, "RPBE": 11.3}, "agreement": "The methods span 28% of the highest strength. In r²SCAN and RPBE it's stronger than the clean boundary. In PBEsol it's within 10% of the clean boundary, which is too close to tell."}, "structure": {"about": "The bicrystal at its highest stress, relaxed in r²SCAN, in Cartesian Å. Its boundaries began near 0.5 and 0.0 of its height.", "cell": [[3.583, 0.0, 0.0], [-1.791, 4.006, 0.0], [0.0, 0.0, 31.785]], "atoms": ["Cu 0.91 2.53 1.34", "Cu 2.71 0.90 2.20", "Cu -0.88 3.31 3.26", "Cu 0.91 1.68 4.40", "Cu 0.91 4.05 5.45", "Cu -0.89 2.42 6.44", "Cu 0.90 0.80 7.47", "Cu 0.91 3.19 8.45", "Cu 2.69 1.58 9.49", "Cu 0.90 -0.05 10.48", "Cu 0.90 2.33 11.51", "Cu 2.69 0.69 12.60", "Cu -0.89 3.10 13.67", "Cu 0.90 1.47 14.54", "Cu 0.90 1.46 17.18", "Cu -0.89 3.10 18.05", "Cu 2.69 0.69 19.14", "Cu 0.91 2.33 20.29", "Cu 0.92 -0.04 21.34", "Cu 2.71 1.58 22.33", "Cu 0.92 3.20 23.37", "Cu 0.92 0.81 24.36", "Cu -0.87 2.43 25.40", "Cu 0.92 4.05 26.39", "Cu 0.92 1.68 27.43", "Cu -0.87 3.31 28.54", "Cu 2.71 0.90 29.62", "Cu 0.92 2.53 30.48", "Ta 2.70 -0.14 15.86", "Ta -0.88 4.14 0.02"]}, "run_times": ["r²SCAN stresses of the perfect crystal, for its lattice, in VASP (1 atoms): 138 s on 16 vCPUs (AMD EPYC).", "PBEsol stresses of the perfect crystal, for its lattice, in VASP (1 atoms): 50 s on 16 vCPUs (AMD EPYC).", "RPBE stresses of the perfect crystal, for its lattice, in VASP (1 atoms): 86 s on 16 vCPUs (AMD EPYC).", "r²SCAN relaxation in VASP, 22 runs (30 atoms): 1,199 to 6,098 s each on 32 vCPUs (AMD EPYC, Intel Xeon).", "r²SCAN single point from other starting moments in VASP (30 atoms): 5,920 s on 32 vCPUs (AMD EPYC).", "PBEsol relaxation in VASP, 25 runs (30 atoms): 342 to 3,578 s each on 32 vCPUs (AMD EPYC, Intel Xeon).", "RPBE relaxation in VASP, 22 runs (30 atoms): 472 to 2,627 s each on 32 vCPUs (AMD EPYC, Intel Xeon)."]}